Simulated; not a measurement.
{"series": "Wet etching by HF₂⁻, with 4 further water molecules: Si(SiH₃)–SiH₃, with H or F on the centre", "what_changes": "the number of F groups on the centre", "about": "These values are gathered from the members' own records, and the series may have further members that aren't given here. A pair of members is compared in the methods that have both. The methods disagree on it if two put it in opposite orders, each by more than any stated margin, and it's otherwise too close to tell if one is within that margin. Signs are counted likewise. A percentage is null where the mean size is within the margin. Agreement between methods doesn't show that they're right.", "quantities": [{"quantity": "the free-energy barrier at 25 °C, in kJ/mol, as the largest rise from the separate reactants, their complex or an intermediate", "methods_and_checks": ["Each cluster is a free molecule, whose name gives the bond that breaks after a dash, or as atoms 1 and 2 of its SMILES, and one step's rate isn't a film's etch rate. The functionals' values are def2-TZVPD single points by PySCF 2.15.1, in SMD water unless another continuum is named, on B3LYP-D4's structures, which a learned potential proposed, and with B3LYP-D4's vibrations. Any CCSD(T) is Psi4 1.11's DLPNO, with MP2's correction to the basis limit and ωB97M-V's solvation. The separate reactants are the cluster alone, and the etchant with its waters, each at 1 mol/L but for water, which is pure. Every method's barrier is along the path whose top is the lowest found by ωB97M-V, though it may start from a minimum beside that path, and every method's highest free energy is on that same path, which needn't be the lowest by the other methods. These calculations missed their check against measurements. ωB97M-V's barriers are 13 kJ/mol (17%) off on average for molecules in water, and order 49 of 53 clearly different pairs rightly, but its differences are about as far off as the measured ones are large. Against films' etch rates it's 27 kJ/mol (30%) off for Si, Ge and their compounds, and 44 (54%) too low for metals' oxides. It orders only 24 of 35 clear pairs of films rightly, and wrongly makes nitride faster than silica in dilute HF, and Ge slower than Si in H₂O₂."], "members": [{"member": "SiH₂(SiH₃)–SiH₃", "note": "Associative.", "ωB97M-V": 112.7, "PBE0-D3(BJ)": 115.4, "r²SCAN-D4": 105.2, "LC-ωPBE-D3(BJ)": 126.0, "CCSD(T)": 131.9, "ωB97M-V in C-PCM": 112.4}, {"member": "Si(SiH₃)F₂–SiH₃", "note": "Associative. Its record lists a doubt.", "ωB97M-V": 56.7, "PBE0-D3(BJ)": 65.0, "r²SCAN-D4": 47.1, "LC-ωPBE-D3(BJ)": 81.2, "ωB97M-V in C-PCM": 62.0}], "agreement": {"margin": 4.0, "all methods": {"on_each_member's_sign": {"agree": 2, "disagree": 0}, "on_each_pair's_order": {"agree": 1, "disagree": 0}}, "PBE0-D3(BJ) against ωB97M-V": {"on_each_member's_sign": {"agree": 2, "disagree": 0}, "on_each_pair's_order": {"agree": 1, "disagree": 0}, "mean_difference": 5.5, "mean_absolute_difference_as_percent_of_the_mean_size": 6.5, "mean_absolute_difference_in_changes_between_members_as_percent_of_their_mean_size": 10.0}, "r²SCAN-D4 against ωB97M-V": {"on_each_member's_sign": {"agree": 2, "disagree": 0}, "on_each_pair's_order": {"agree": 1, "disagree": 0}, "mean_difference": -8.55, "mean_absolute_difference_as_percent_of_the_mean_size": 10.1, "mean_absolute_difference_in_changes_between_members_as_percent_of_their_mean_size": 3.8}, "LC-ωPBE-D3(BJ) against ωB97M-V": {"on_each_member's_sign": {"agree": 2, "disagree": 0}, "on_each_pair's_order": {"agree": 1, "disagree": 0}, "mean_difference": 18.9, "mean_absolute_difference_as_percent_of_the_mean_size": 22.3, "mean_absolute_difference_in_changes_between_members_as_percent_of_their_mean_size": 20.0}, "ωB97M-V in C-PCM against ωB97M-V": {"on_each_member's_sign": {"agree": 2, "disagree": 0}, "on_each_pair's_order": {"agree": 1, "disagree": 0}, "mean_difference": 2.5, "mean_absolute_difference_as_percent_of_the_mean_size": 3.3, "mean_absolute_difference_in_changes_between_members_as_percent_of_their_mean_size": 10.0}}}, {"quantity": "the path's highest free energy above the separate reactants at 25 °C, in kJ/mol", "methods_and_checks": ["Each cluster is a free molecule, whose name gives the bond that breaks after a dash, or as atoms 1 and 2 of its SMILES, and one step's rate isn't a film's etch rate. The functionals' values are def2-TZVPD single points by PySCF 2.15.1, in SMD water unless another continuum is named, on B3LYP-D4's structures, which a learned potential proposed, and with B3LYP-D4's vibrations. Any CCSD(T) is Psi4 1.11's DLPNO, with MP2's correction to the basis limit and ωB97M-V's solvation. The separate reactants are the cluster alone, and the etchant with its waters, each at 1 mol/L but for water, which is pure. Every method's barrier is along the path whose top is the lowest found by ωB97M-V, though it may start from a minimum beside that path, and every method's highest free energy is on that same path, which needn't be the lowest by the other methods. These calculations missed their check against measurements. ωB97M-V's barriers are 13 kJ/mol (17%) off on average for molecules in water, and order 49 of 53 clearly different pairs rightly, but its differences are about as far off as the measured ones are large. Against films' etch rates it's 27 kJ/mol (30%) off for Si, Ge and their compounds, and 44 (54%) too low for metals' oxides. It orders only 24 of 35 clear pairs of films rightly, and wrongly makes nitride faster than silica in dilute HF, and Ge slower than Si in H₂O₂."], "members": [{"member": "SiH₂(SiH₃)–SiH₃", "ωB97M-V": 112.7, "PBE0-D3(BJ)": 115.4, "r²SCAN-D4": 105.2, "LC-ωPBE-D3(BJ)": 126.0, "CCSD(T)": 131.9, "ωB97M-V in C-PCM": 112.4}, {"member": "Si(SiH₃)F₂–SiH₃", "ωB97M-V": 56.7, "PBE0-D3(BJ)": 65.0, "r²SCAN-D4": 47.1, "LC-ωPBE-D3(BJ)": 81.2, "ωB97M-V in C-PCM": 62.0}], "agreement": {"margin": 4.0, "all methods": {"on_each_member's_sign": {"agree": 2, "disagree": 0}, "on_each_pair's_order": {"agree": 1, "disagree": 0}}, "PBE0-D3(BJ) against ωB97M-V": {"on_each_member's_sign": {"agree": 2, "disagree": 0}, "on_each_pair's_order": {"agree": 1, "disagree": 0}, "mean_difference": 5.5, "mean_absolute_difference_as_percent_of_the_mean_size": 6.5, "mean_absolute_difference_in_changes_between_members_as_percent_of_their_mean_size": 10.0}, "r²SCAN-D4 against ωB97M-V": {"on_each_member's_sign": {"agree": 2, "disagree": 0}, "on_each_pair's_order": {"agree": 1, "disagree": 0}, "mean_difference": -8.55, "mean_absolute_difference_as_percent_of_the_mean_size": 10.1, "mean_absolute_difference_in_changes_between_members_as_percent_of_their_mean_size": 3.8}, "LC-ωPBE-D3(BJ) against ωB97M-V": {"on_each_member's_sign": {"agree": 2, "disagree": 0}, "on_each_pair's_order": {"agree": 1, "disagree": 0}, "mean_difference": 18.9, "mean_absolute_difference_as_percent_of_the_mean_size": 22.3, "mean_absolute_difference_in_changes_between_members_as_percent_of_their_mean_size": 20.0}, "ωB97M-V in C-PCM against ωB97M-V": {"on_each_member's_sign": {"agree": 2, "disagree": 0}, "on_each_pair's_order": {"agree": 1, "disagree": 0}, "mean_difference": 2.5, "mean_absolute_difference_as_percent_of_the_mean_size": 3.3, "mean_absolute_difference_in_changes_between_members_as_percent_of_their_mean_size": 10.0}}}]}